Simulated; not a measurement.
{"property": "nucleation of a metal on a surface: a small cluster", "metal": "Re", "atoms": 2, "substrate": "hydroxylated monoclinic HfO₂(-111), with 2.3 terminal OH and 2.3 bridging OH per nm²", "series": ["Re clusters on hydroxylated monoclinic HfO₂(-111), with 2.3 terminal OH and 2.3 bridging OH per nm², by the number of atoms", "Clusters of 2 atoms on hydroxylated monoclinic HfO₂(-111), with 2.3 terminal OH and 2.3 bridging OH per nm², by the metal", "Clusters of 2 Re atoms, by the substrate"], "slab": "The slab was cut from the bulk crystal, with 3 trilayers, of which the lowest is held. Water was split on it, at places that were sought with the learned potential PET-MAD and ranked in r²SCAN+rVV10. Its back has the same ending, which is held too. Its cell has 126 atoms. A terminal OH can lean over to bridge two Hf at almost no change of energy, so an adsorbate can move it. On the like face of ZrO₂ every OH is bridging.", "method": "Plane-wave PAW DFT, with a dipole correction, a 2×2 k-mesh and 0.03 eV of Gaussian smearing, from which the energies are extrapolated to none. r²SCAN+rVV10 (cutoff 570 eV) chose the structures. PBEsol (510 eV) and rev-vdW-DF2 (510 eV) relaxed those again wherever they give a value, with no wider search. All are on r²SCAN+rVV10's lattice. HSE06+D3(BJ) (510 eV) gives single points on r²SCAN+rVV10's structures. In the DFT code each final energy had a search for lower electronic states with collinear spins, which doesn't try every magnetic order. There is no spin–orbit, zero-point or thermal term, and no vibrations were calculated. The free atom is in each method's lowest state, which needn't be the real atom's.", "search": "The learned potentials PET-MAD-S v1.6.0 and PET-OMat-S v1.0.0 (with D3) and a third one relaxed 430 random, grown and altered starts, and any that split or came within 4.3 Å of its periodic image was dropped. r²SCAN+rVV10 at 450 eV on a 1×1 k-mesh shifted off Γ began to relax 8 of their low structures, and went on with 3, of which 2 had the full settings. A potential also chose some of the relaxations' steps, but every structure here ends on DFT's own forces (at most 0.06 eV/Å, or 0.08 in the other relaxed methods).", "definitions": "On the learned potentials most of this metal's clusters break bonds of this surface, so flat and heaped ones aren't compared. The energies are of the lowest structure that was met by relaxing clusters onto the surface, and include any reaction, so the binding against free atoms is only a lower bound. A positive binding is a gain.", "known_errors": "This method missed our own marks against measurements. In r²SCAN+rVV10, dimers' binding on metals had a median error of 47% (0.09 eV; always guessing the measured median gives 34%), too strong in 6 of 14, with the right sign in 10 of 11 changes over 0.1 eV. Lone atoms' binding, nearly all on metals, had a median error of 26% (0.53 eV; always guessing the measured median gives 15%), too strong in 21 of 26, with the right sign in 48 of 62 changes over 0.1 eV. Whether the flat cluster of six is the lower gave the observed wetting in 50 of 59 pairs, and wrongly said 'wets' in 9 and 'does not wet' in 0, while guessing that metals alone are wetted gets 50. No nitride, silica or passivated face was among these. A search of twice the effort from another seed, on 5 random pairs of this sort, ended over 0.1 eV lower for 3 of 10 structures and as much higher for 1 (by at most 0.6 eV, or 4% of that one's binding against free atoms).", "doubts": ["Some of these results are doubtful; see the notes after them."], "energies_eV": {"energy per atom over the bulk metal": {"r²SCAN+rVV10": 4.18, "PBEsol": 4.23, "rev-vdW-DF2": 4.12}, "binding per atom, against free atoms": {"r²SCAN+rVV10": 3.78, "PBEsol": 4.56, "rev-vdW-DF2": 3.96, "HSE06+D3(BJ)": 3.4}}, "structures_in_r²SCAN+rVV10": {"surface_cell_ang": [[11.87, 0.0], [-4.94, 11.03]], "lowest": {"shape": "a line", "distances_between_neighbours_ang": [2.22], "each_atom's_nearest_in_the_slab_ang": ["O 2.19, O 2.19", "O 1.94, O 1.95"], "heights_over_the_clean_slab's_highest_atom_but_H_ang": [0.19, 0.3], "slab_bonds_parted": {"Hf–O": 2}, "largest_move_of_a_slab_atom_but_H_ang": 2.45, "bader_charge_e": 0.43, "atoms'_Hirshfeld_moments_muB": [0.9, -0.7], "moment_of_the_cell_muB": 0.0, "highest_filled_and_lowest_empty_level_on_the_mesh_from_the_vacuum_eV": [-3.9, -2.69], "binding_within_the_cluster_lifted_off_and_frozen_eV": 2.8, "binding_of_that_frozen_cluster_to_the_slab_eV": 4.76, "distance_to_its_periodic_image_ang": 9.7, "atoms_from_its_middle_ang": ["Re 1.11 0.04 -0.05", "Re -1.11 -0.04 0.05"], "nearest_slab_atoms_ang": ["O -1.48 -1.84 -0.58", "O -2.00 1.31 1.14", "O 3.28 -0.18 -0.20", "O 1.61 -0.32 -2.16", "H -1.43 1.88 1.66", "H -3.25 1.32 -0.10", "Hf 0.53 1.67 -2.03", "Hf 0.36 -2.04 -1.71", "H 2.66 -2.28 -0.28", "O -3.70 0.84 -0.82", "Hf -2.50 -0.02 -2.49", "H 3.97 -0.06 0.46", "O 2.16 -2.88 -0.85", "O 2.56 2.13 -2.05", "Hf 3.63 0.26 -2.27"]}}, "states_in_HSE06+D3(BJ)": {"lowest": {"moment_of_the_cell_muB": 0.0, "highest_filled_and_lowest_empty_level_on_the_mesh_from_the_vacuum_eV": [-4.17, -2.25]}, "clean slab": {"band_edges_from_the_vacuum_on_a_2x2_mesh_through_Gamma_eV": [-7.74, -1.76]}}, "lone_adatom": {"in_r²SCAN+rVV10": {"each_atom's_nearest_in_the_slab_ang": ["O 1.90, O 2.16, O 2.18"], "heights_over_the_clean_slab's_highest_atom_but_H_ang": [-0.26], "slab_bonds_parted": {"Hf–O": 1, "H–O": 1}, "largest_move_of_a_slab_atom_but_H_ang": 1.7, "bader_charge_e": 0.4, "atoms'_Hirshfeld_moments_muB": [0.9], "moment_of_the_cell_muB": 1.0, "highest_filled_and_lowest_empty_level_on_the_mesh_from_the_vacuum_eV": [-3.47, -2.05]}}, "free_atom's_unpaired_electrons": {"r²SCAN+rVV10": 5.0, "PBEsol": 5.0, "rev-vdW-DF2": 5.0, "HSE06+D3(BJ)": 5.0}, "bulk_metal_cohesive_energy_eV": {"r²SCAN+rVV10": 7.96, "PBEsol": 8.79, "rev-vdW-DF2": 8.08}, "clean_slab_in_r²SCAN+rVV10": {"band_edges_from_the_vacuum_on_a_2x2_mesh_through_Gamma_eV": [-7.01, -2.15]}, "notes_on_the_results": {"doubts": ["Under the lone adatom, a slab atom over 4.5 Å away moved by 1.8 Å, so its energy may include a change of the surface itself.", "Where a surface reacts, a wider search often finds a lower lone adatom, and this one has had none. So no binding of a lone adatom, or against one, is given.", "On the learned potentials, bonds of the slab parted under 58% of the clusters of four that were let down on it. Such structures are many, so a lower one may well have been missed, for the lone adatom too.", "The program questioned the state or energy of the lone adatom in HSE06+D3(BJ) (dispersion_reference_change) and the lowest cluster in HSE06+D3(BJ) (dispersion_reference_change)."]}, "run_times": ["relaxations with a learned potential, and not DFT, 3 runs (127 to 128 atoms): 7 to 22 s each on one shared H100.", "search for a cluster's structures on the learned potential PET-MAD-S v1.6.0, 2 runs (127 to 128 atoms): 838 to 1,554 s each on 8 vCPUs (AMD EPYC).", "search for a cluster's structures on the learned potential PET-OMat-S v1.0.0, 2 runs (127 to 128 atoms): 711 to 1,230 s each on 8 vCPUs (AMD EPYC).", "r²SCAN+rVV10 points of a first look at a cluster, in the DFT code, 12 runs (127 to 128 atoms): 16 to 26 s each on one H100.", "r²SCAN+rVV10 points of a first look at a cluster (first steps chosen on PET-MAD-S v1.6.0, corrected to them), in the DFT code, 2 runs (127 to 128 atoms): 35 to 36 s each on one H100.", "r²SCAN+rVV10 points of a first look at a cluster (first steps chosen on PET-OMat-S v1.0.0, corrected to them), in the DFT code, 2 runs (127 to 128 atoms): 25 to 32 s each on one H100.", "r²SCAN+rVV10 points that relax a cluster, in the DFT code (128 atoms): 22 s on one H100.", "r²SCAN+rVV10 points that relax a cluster (first steps chosen on PET-MAD-S v1.6.0, corrected to them), in the DFT code, 2 runs (127 to 128 atoms): 35 to 56 s each on one H100.", "r²SCAN+rVV10 points that relax a cluster (first steps chosen on PET-OMat-S v1.0.0, corrected to them), in the DFT code, 2 runs (127 to 128 atoms): 33 to 35 s each on one H100.", "r²SCAN+rVV10 points that relax a cluster, with the search for lower states, in the DFT code (128 atoms): 49 s on one H100.", "r²SCAN+rVV10 points that relax a cluster, with the search for lower states (first steps chosen on PET-MAD-S v1.6.0, corrected to them), in the DFT code, 2 runs (127 to 128 atoms): 45 to 76 s each on one H100.", "PBEsol points that relax a cluster, with the search for lower states, in the DFT code (128 atoms): 45 s on one H100.", "rev-vdW-DF2 points that relax a cluster, with the search for lower states, in the DFT code (128 atoms): 41 s on one H100.", "HSE06+D3(BJ) single point of a cluster on its slab, with the search for lower states, in the DFT code, 2 runs (127 to 128 atoms): 100 to 102 s each on one H100.", "r²SCAN+rVV10 single points of a cluster lifted off its slab, with the search for lower states, in the DFT code (2 atoms): 18 s on one H100.", "r²SCAN+rVV10 relaxation of a clean slab (126 atoms): 1,119 s on 16 vCPUs (Intel Xeon).", "test of whether clusters break a slab's bonds, on the learned potential PET-MAD-S v1.6.0 (130 atoms): 654 s on 4 vCPUs (AMD EPYC).", "test of whether clusters break a slab's bonds, on the learned potential PET-OMat-S v1.0.0 (130 atoms): 267 s on 4 vCPUs (AMD EPYC).", "drawing of a cluster's random starts, 5 runs (127 to 129 atoms): 3 to 4 s each on 4 vCPUs (AMD EPYC).", "r²SCAN+rVV10 points that relax a cluster, with the search for lower states (first steps chosen on PET-OMat-S v1.0.0, corrected to them), in the DFT code (127 atoms): 51 s on one H100.", "PBEsol relaxation of a clean slab, 2 runs (126 atoms): 166 to 484 s each on 16 vCPUs (Intel Xeon).", "PBEsol points that relax a cluster, with the search for lower states (first steps chosen on PET-MAD-S v1.6.0, corrected to them), in the DFT code (127 atoms): 47 s on one H100.", "rev-vdW-DF2 relaxation of a clean slab, 2 runs (126 atoms): 266 to 363 s each on 16 vCPUs (Intel Xeon).", "rev-vdW-DF2 points that relax a cluster, with the search for lower states (first steps chosen on PET-MAD-S v1.6.0, corrected to them), in the DFT code (127 atoms): 44 s on one H100.", "r²SCAN+rVV10 single point of a clean slab, with the search for lower states, in the DFT code (126 atoms): 700 s on 16 vCPUs (Intel Xeon).", "r²SCAN+rVV10 states of a free atom in the DFT code (1 atoms): 43 s on 8 vCPUs (AMD EPYC).", "r²SCAN+rVV10 relaxation of a bulk metal in the DFT code (2 atoms): 18 s on 8 vCPUs (AMD EPYC).", "r²SCAN+rVV10 single point of a clean slab, for its band edges, in the DFT code (126 atoms): 10 s on one H200.", "PBEsol single point of a clean slab, with the search for lower states, in the DFT code (126 atoms): 386 s on 16 vCPUs (Intel Xeon).", "PBEsol states of a free atom in the DFT code (1 atoms): 14 s on 8 vCPUs (AMD EPYC).", "PBEsol relaxation of a bulk metal in the DFT code (2 atoms): 11 s on 8 vCPUs (AMD EPYC).", "rev-vdW-DF2 single point of a clean slab, with the search for lower states, in the DFT code (126 atoms): 333 s on 16 vCPUs (Intel Xeon).", "rev-vdW-DF2 states of a free atom in the DFT code (1 atoms): 25 s on 8 vCPUs (AMD EPYC).", "rev-vdW-DF2 relaxation of a bulk metal in the DFT code (2 atoms): 15 s on 8 vCPUs (AMD EPYC).", "HSE06+D3(BJ) single point of a clean slab, with the search for lower states, in the DFT code (126 atoms): 95 s on one H200.", "HSE06+D3(BJ) states of a free atom in the DFT code (1 atoms): 29 s on 8 vCPUs (AMD EPYC).", "HSE06+D3(BJ) single point of a clean slab, for its band edges, in the DFT code (126 atoms): 20 s on one H200."]}